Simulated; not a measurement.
{"title": "Ordered monolayers of R–SH (R = 1H,1H,2H,2H-perfluorodecyl) on bare β-Mo₂N(001), with an N-rich top layer", "method": "Plane-wave PAW DFT in VASP 6.6.1, at 0 K with no vibrations. rev-vdW-DF2 relaxed the structures, and r²SCAN+rVV10, optB88-vdW and BEEF-vdW are single points on those. The three vdW-DFs use VASP's recommended PAW datasets at 500 eV, and r²SCAN+rVV10 harder ones at 600 eV. The single points have real-space projectors, a dipole correction and on a metal a finer mesh of k-points than the relaxations. Smearing is Gaussian, of 0.15 eV on a metal and otherwise 0.03, and energies are extrapolated to none. At each density, rigid molecules with extended chains were packed from random starts, the learned potential PET-MAD-S with D3 relaxed and varied the best of those, and DFT relaxed the lowest few. The free molecule is the lowest of up to four conformers, with its chain extended.", "known_errors": "This kind of calculation missed our marks against measured monolayers, each of which was compared at its measured density, or else at the one with the lowest energy per molecule. For 33 layers the change of work function was off by 0.5 to 0.6 eV (69 to 87%, by the functional), mostly too negative, which is about as poor as guessing one value. Only 8 of those were measured from a clean face, and there rev-vdW-DF2 was off by 0.4 eV (56%). The tilts of 22 were off by 23° (109%), mostly too large. The thicknesses of 13 were off by 18%, and the densities of 18 by 19%, both mostly too small. The energies are unchecked. A second, harder search of 55 random layers found a packing over 0.1 eV lower for 3 of them, by up to 0.3 eV (16%). It moved their changes of work function, which depend strongly on the packing, by about 0.14 eV (12%) on average, and by up to 1.6 eV. Finer k-points moved 16 layers' energies by at most 0.02 eV (0.3% on average). The layer is a perfect crystal with at most three molecules in its cell, on a flat face. So small a cell can space the heads unevenly, which overstates a layer's crowding. A real layer has disordered chains, domains and pinholes, and may rebuild the face, as thiolates do on Cu, Ag and Au by binding adatoms. The search started from the stated form of the head, with acidic protons free to move, so another form may be lower. No barrier to forming the layer, or to its falling apart, was calculated. The energies leave out the entropy that a gas loses on binding, and any solvent, so they don't by themselves say which density forms. ", "face": {"name": "bare β-Mo₂N(001), with an N-rich top layer", "made": "The slab was cut from the bulk crystal, with 4 atomic layers. The lowest 2 are held at the bulk's places. A wide search with a learned potential then found this form, in which the second layer's N have moved up into the top one. In rev-vdW-DF2, in our DFT code and a larger cell, it's 1.7 eV per nm² lower than the relaxed cut. It keeps the lattice constants of r²SCAN+rVV10, and was relaxed again in each layer's own cell.", "caveat": "In r²SCAN+rVV10 this slab can have weak magnetic moments, which may be an artefact of the functional. The values here are with no spin. A layer may bind the face as it was cut so much more strongly as to undo this form, which the search didn't try."}, "molecule": {"formula": "C₁₀H₅F₁₇S", "smiles": "SCCC(F)(F)C(F)(F)C(F)(F)C(F)(F)C(F)(F)C(F)(F)C(F)(F)C(F)(F)F", "R": "1H,1H,2H,2H-perfluorodecyl"}, "equation": "R–SH → RS* + ½ H₂", "notation": "* marks what is on the face, and a negative energy is downhill from the clean face and the gas. A tilt is from the face's normal, and the thickness runs from the clean face's highest atom to each molecule's highest, both other than H, and is averaged over the cell's molecules. The change of work function is that of the vacuum level over the face, against that under the slab.", "layers": [{"molecules_per_nm²": 3.69, "area_per_molecule_Å²": 27.1, "molecules_in_the_cell": 2, "k_points": "5×7", "energy_of_the_equation_per_molecule_eV": {"rev-vdW-DF2": -2.15, "r²SCAN+rVV10": -2.46, "optB88-vdW": -2.65, "BEEF-vdW": -2.0}, "energy_per_area_in_rev-vdW-DF2_eV_per_nm²": -7.9, "change_of_work_function_eV": {"rev-vdW-DF2": 1.28, "r²SCAN+rVV10": 1.52, "optB88-vdW": 1.34, "BEEF-vdW": 1.46}, "work_function_of_the_clean_slab_eV": {"rev-vdW-DF2": 4.0, "r²SCAN+rVV10": 3.64, "optB88-vdW": 4.01, "BEEF-vdW": 3.96}, "tilt_of_each_tail_degrees": [23, 29], "thickness_Å": 14.2, "gauche_bonds_within_the_cell's_tails": 0, "each_molecule's_bonds_to_the_face_Å": ["S–Mo 2.57, S–Mo 2.63", "S–Mo 2.54, S–Mo 2.61"], "packings_relaxed_with_the_potential": 80, "DFT's_other_packings_above_it_eV_per_molecule": [0.0, 0.23]}, {"molecules_per_nm²": 2.77, "area_per_molecule_Å²": 36.1, "molecules_in_the_cell": 1, "k_points": "7×7", "energy_of_the_equation_per_molecule_eV": {"rev-vdW-DF2": -2.26, "r²SCAN+rVV10": -2.56, "optB88-vdW": -2.74, "BEEF-vdW": -2.15}, "energy_per_area_in_rev-vdW-DF2_eV_per_nm²": -6.3, "change_of_work_function_eV": {"rev-vdW-DF2": 0.64, "r²SCAN+rVV10": 0.84, "optB88-vdW": 0.69, "BEEF-vdW": 0.78}, "work_function_of_the_clean_slab_eV": {"rev-vdW-DF2": 4.0, "r²SCAN+rVV10": 3.63, "optB88-vdW": 4.01, "BEEF-vdW": 3.96}, "tilt_of_each_tail_degrees": [47], "thickness_Å": 11.9, "gauche_bonds_within_the_cell's_tails": 0, "each_molecule's_bonds_to_the_face_Å": ["S–Mo 2.56, S–Mo 2.62"], "packings_relaxed_with_the_potential": 59, "DFT's_other_packings_above_it_eV_per_molecule": [0.0, 0.07]}, {"molecules_per_nm²": 2.22, "area_per_molecule_Å²": 45.1, "molecules_in_the_cell": 2, "k_points": "5×5", "energy_of_the_equation_per_molecule_eV": {"rev-vdW-DF2": -2.2, "r²SCAN+rVV10": -2.58, "optB88-vdW": -2.66, "BEEF-vdW": -1.97}, "energy_per_area_in_rev-vdW-DF2_eV_per_nm²": -4.9, "change_of_work_function_eV": {"rev-vdW-DF2": 0.09, "r²SCAN+rVV10": 0.25, "optB88-vdW": 0.13, "BEEF-vdW": 0.22}, "work_function_of_the_clean_slab_eV": {"rev-vdW-DF2": 4.0, "r²SCAN+rVV10": 3.64, "optB88-vdW": 4.01, "BEEF-vdW": 3.96}, "tilt_of_each_tail_degrees": [59, 58], "thickness_Å": 10.1, "gauche_bonds_within_the_cell's_tails": 0, "each_molecule's_bonds_to_the_face_Å": ["S–Mo 2.48, S–Mo 2.93", "S–Mo 2.52, S–Mo 2.67"], "packings_relaxed_with_the_potential": 80, "DFT's_other_packings_above_it_eV_per_molecule": [0.01, 0.17]}], "between_the_densities": {"molecules_per_nm²_with_the_lowest_energy_per_molecule": {"rev-vdW-DF2": 2.77, "r²SCAN+rVV10": 2.22, "optB88-vdW": 2.77, "BEEF-vdW": 2.77}, "one_density_is_within_0.05_eV_of_the_lowest_in_every_method": true, "energy_of_each_added_molecule_eV": {"from 2.22 to 2.77 per nm²": {"rev-vdW-DF2": -2.5, "r²SCAN+rVV10": -2.5, "optB88-vdW": -3.1, "BEEF-vdW": -2.9}, "from 2.77 to 3.69 per nm²": {"rev-vdW-DF2": -1.8, "r²SCAN+rVV10": -2.2, "optB88-vdW": -2.4, "BEEF-vdW": -1.5}}, "note": "An added molecule's energy is a small difference between two layers, which magnifies their errors several times."}, "structure_of_one_layer": {"molecules_per_nm²": 3.69, "cell_Å": [[-3.004, 9.011, 0.0], [-6.007, 0.0, 0.0], [0.0, 0.0, 42.0]], "atoms_Å": ["Mo -6.01 3.00 1.00 held", "N -1.50 1.50 1.11 held", "Mo 0.00 0.00 1.22 held", "Mo -4.51 1.50 2.97 held", "N -3.00 0.00 3.09 held", "Mo -7.51 7.51 3.20 held", "Mo -2.97 9.02 5.02", "Mo -2.98 5.99 5.13", "Mo -7.49 7.30 7.06", "N -5.83 6.02 7.03", "Mo -4.49 7.71 7.04", "N -6.08 3.00 7.26", "Mo -3.00 0.00 1.00 held", "N -7.51 7.51 1.11 held", "Mo -6.01 6.01 1.22 held", "Mo -4.51 7.51 2.97 held", "N -3.00 6.01 3.09 held", "Mo -4.51 4.51 3.20 held", "Mo -5.98 6.02 5.04", "Mo -6.03 3.01 5.15", "Mo -4.49 4.38 7.00", "N -2.90 3.00 7.20", "Mo -7.49 4.66 7.06", "N -6.16 9.00 7.15", "Mo -3.00 6.01 1.00 held", "N -4.51 4.51 1.11 held", "Mo -3.00 3.00 1.22 held", "Mo -1.50 4.51 2.97 held", "N -6.01 3.00 3.09 held", "Mo -1.50 1.50 3.20 held", "Mo -2.96 3.01 5.11", "Mo -6.00 9.02 5.12", "Mo -1.48 1.35 7.05", "N 0.18 -0.01 7.02", "Mo -4.49 1.62 6.99", "N -3.16 6.02 7.17", "S -7.21 5.93 9.28", "C -8.72 5.86 10.33", "C -8.34 6.10 11.80", "C -9.57 6.38 12.64", "F -10.52 5.40 12.43", "F -10.16 7.57 12.25", "C -9.28 6.49 14.17", "F -8.33 7.45 14.35", "F -8.76 5.29 14.59", "C -10.52 6.85 15.07", "F -10.88 8.13 14.78", "F -11.56 6.02 14.75", "C -10.29 6.75 16.63", "F -9.23 7.55 16.96", "F -9.98 5.46 16.94", "C -11.53 7.19 17.49", "F -11.87 8.47 17.16", "F -12.57 6.36 17.19", "C -11.30 7.14 19.05", "F -10.85 5.90 19.40", "F -10.35 8.06 19.39", "C -12.59 7.44 19.89", "F -13.51 6.45 19.68", "F -13.13 8.63 19.50", "C -12.36 7.53 21.44", "F -11.62 8.61 21.75", "F -13.57 7.64 22.04", "F -11.75 6.43 21.91", "H -9.19 4.87 10.21", "H -9.42 6.62 9.97", "H -7.67 6.97 11.89", "H -7.81 5.23 12.22", "S -7.26 0.08 9.24", "C -8.84 0.16 10.14", "C -8.86 1.35 11.10", "C -10.24 1.52 11.74", "F -10.96 0.34 11.66", "F -10.98 2.48 11.08", "C -10.15 1.89 13.24", "F -9.35 3.00 13.34", "F -9.51 0.85 13.86", "C -11.49 2.17 14.00", "F -11.98 3.38 13.60", "F -12.41 1.21 13.65", "C -11.33 2.13 15.56", "F -10.28 2.94 15.89", "F -11.03 0.85 15.92", "C -12.60 2.58 16.37", "F -12.89 3.87 16.05", "F -13.64 1.78 16.01", "C -12.42 2.49 17.93", "F -12.03 1.23 18.27", "F -11.44 3.37 18.30", "C -13.70 2.82 18.76", "F -14.65 1.88 18.51", "F -14.19 4.04 18.38", "C -13.49 2.86 20.31", "F -12.67 3.87 20.67", "F -14.69 3.06 20.90", "F -12.97 1.70 20.76", "H -8.94 -0.78 10.70", "H -9.67 0.20 9.42", "H -8.62 2.29 10.57", "H -8.10 1.22 11.88"]}, "run_times": ["rev-vdW-DF2 relaxation of a molecule in VASP, with the learned potential PET-MAD-S choosing the steps, 2 runs (33 atoms): 560 to 885 s each on 32 vCPUs (AMD EPYC).", "single points of a molecule in VASP, in rev-vdW-DF2, optB88-vdW, BEEF-vdW (33 atoms): 979 s on 32 vCPUs (AMD EPYC).", "single points of a molecule in VASP, in r²SCAN+rVV10 (33 atoms): 434 s on 32 vCPUs (AMD EPYC).", "rev-vdW-DF2 relaxation of a molecule in VASP, with the learned potential PET-MAD-S choosing the steps (2 atoms): 160 s on 8 vCPUs (AMD EPYC).", "single points of a molecule in VASP, in rev-vdW-DF2, optB88-vdW, BEEF-vdW (2 atoms): 206 s on 8 vCPUs (AMD EPYC).", "single points of a molecule in VASP, in r²SCAN+rVV10 (2 atoms): 183 s on 8 vCPUs (AMD EPYC).", "search over packings with the learned potential PET-MAD-S and D3, 2 runs (100 to 124 atoms): 659 to 827 s each on 32 vCPUs (AMD EPYC).", "rev-vdW-DF2 relaxation in VASP, with the learned potential PET-MAD-S choosing the steps, 11 runs (56 to 124 atoms): 2,915 to 25,751 s each on 32 vCPUs (AMD EPYC, Intel Xeon).", "rev-vdW-DF2 relaxation in VASP, with the learned potential PET-MAD-S choosing the steps, 4 runs (24 to 36 atoms): 1,240 to 4,513 s each on 16 vCPUs (AMD EPYC, Intel Xeon).", "single points in VASP, in rev-vdW-DF2, optB88-vdW, BEEF-vdW, 6 runs (56 to 124 atoms): 2,708 to 16,294 s each on 32 vCPUs (AMD EPYC, Intel Xeon).", "single points in VASP, in r²SCAN+rVV10, 5 runs (24 to 100 atoms): 2,616 to 13,042 s each on 32 vCPUs (AMD EPYC, Intel Xeon).", "single points in VASP, in rev-vdW-DF2, with spin, 3 runs (56 to 124 atoms): 863 to 8,476 s each on 32 vCPUs (AMD EPYC, Intel Xeon).", "single points in VASP, in rev-vdW-DF2, optB88-vdW, BEEF-vdW, 2 runs (24 to 36 atoms): 2,092 to 4,713 s each on 16 vCPUs (Intel Xeon).", "search over packings with the learned potential PET-MAD-S and D3 (56 atoms): 311 s on 16 vCPUs (AMD EPYC).", "single points in VASP, with no result as it ran out of memory: 4,905 s on 32 vCPUs (Intel Xeon).", "single points in VASP, in r²SCAN+rVV10 (124 atoms): 7,368 s on 60 vCPUs (Intel Xeon).", "rev-vdW-DF2 relaxation in VASP, with ASE's BFGS choosing the steps (60 atoms): 21,778 s on 32 vCPUs (AMD EPYC)."]}